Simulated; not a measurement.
{"formula": "BaRh2(SeO3)4", "space_group": "P2/c", "property": "Bader charges", "method": {"name": "r²SCAN, with Bader's analysis of the density", "program": "our DFT code", "known_error": "In our tests on over 100 crystals, our DFT code's and VASP's mean charges of an element differed by 0.01 e in the median, and by about 0.3 e at most, in perchlorates, where our DFT code's match a calculation with all the electrons."}, "notes": ["A Bader charge is not an oxidation state: in a salt it's usually smaller, and in an alloy it also counts how the atoms share the space.", "Our own script averages the atoms' charges, and gives any maximum of the density on a bond between two like atoms of a non-metal or metalloid to those atoms.", "The remaining notes are on the crystal's structure and ground state.", "In our tests on compounds of Rh, Ir, Pd, Pt or Au with oxygen or a halogen, the gap in r²SCAN was typically 30 to 50% narrower than HSE06's, which may itself be too wide."], "values": {"mean_charges_e": {"Ba": 1.71, "Rh": 1.46, "Se": 2.04, "O": -1.07}, "mean_basin_volumes_Å3": {"Ba": 24.5, "Rh": 12.0, "Se": 15.5, "O": 13.7}}, "structure": {"cell": {"a": 9.979, "b": 5.252, "c": 13.927, "beta": 130.86}, "sites": [["Ba", "2e", 0, 0.4181, 0.25], ["Rh", "2a", 0, 0, 0], ["Rh", "2b", 0.5, 0.5, 0], ["Se", "4g", 0.2493, 0.496, 0.0924], ["Se", "4g", 0.3537, 0.0139, 0.8215], ["O", "4g", 0.081, 0.3161, 0.9624], ["O", "4g", 0.1463, 0.0818, 0.187], ["O", "4g", 0.1886, 0.2109, 0.5208], ["O", "4g", 0.2939, 0.2922, 0.8497], ["O", "4g", 0.3508, 0.1816, 0.4188], ["O", "4g", 0.4301, 0.4403, 0.1072]], "relaxed_in": "r²SCAN", "starting_structure": "a guess, made by putting other elements into another crystal's structure, and relaxing or resizing it with learned potentials"}, "ground_state": {"method": "r²SCAN", "program": "our DFT code", "energy_above_hull_meV_per_atom": 0, "magnetic_order": "none"}, "run_times": {"this_property": ["Our DFT code, r²SCAN single point with Bader charges (38 atoms, 72 k-points): 32 s on 16 vCPUs (AMD EPYC)."]}}